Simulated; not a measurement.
{"material": "Fm-3m Ba₂MgWO₆(110) on Ia-3d Y₃Al₅O₁₂(110)", "family": "junctions of semiconductors and insulators", "design": {"substrate": "Y3Al5O12", "film": "Ba2MgWO6", "fit": 1}, "method": "One abrupt interface between two stoichiometric slabs in vacuum, at 0 K, with the film strained to the substrate. Indices are on the axes of each space group's standard setting. Each crystal was relaxed beforehand in r²SCAN+rVV10 in VASP. The learned potential PET-MAD ranked its faces and endings, and with D3 chose the arrangement, and but for magnetic metals and some other magnets set the film's thinning and inner displacements and each slab's far face, which DFT holds as they are. r²SCAN+rVV10 in our DFT code (PAW, 480 eV, dipole correction) relaxed up to 6 Å on each side of the interface, and the same atoms of each slab alone, for up to three pairs of endings. The values are those of the pair with the highest work of separation less the cost of its two cuts, which is the potential's less what the bare slabs gain in DFT. That pair's bare substrate is then looked up in a table, made once beforehand, of the slabs that this library's calculations relaxed for the same cut of that face. The lowest in the same cell and on the same k-mesh is taken, unless one on another mesh, or in a smaller cell that tiles this one, is clearly lower. Any with more paired anions is passed over. The table's slab is run as it stands, in this cell and on this k-mesh, and here it's 0.26 J/m² lower than the search's own. So the work of separation, the substrate's bare levels and the dipole are that slab's. The bare film is the search's own, and may not be its lowest. The field that carries the joined cell's band edges to the interface is still fitted with the search's own slab. Band edges are those of the unstrained bulk crystals in HSE06, plus any spin–orbit shift, lined up by the atoms' potentials in each slab's middle, and followed to the interface along any field there. The spin–orbit shifts of Y₃Al₅O₁₂ and Ba₂MgWO₆ are from r²SCAN in VASP.", "check_against_measurements": {"summary": "The valence offsets were compared with published measurements on 103 pairs, whatever face was measured, and the conduction offsets on 40, many of them derived from measured gaps. They were 0.91 and 0.93 eV off (root mean square). Half of the valence offsets were within 0.38 eV, but 19 missed by over 1 eV, and the worst by 3.9 eV. Sorted afterwards, those with a face that is said to be made neutral by a partly filled plane, or with a warning of a field, did no better than predicting no change, and those with a gap of over 6 eV were about 1.2 eV off. The work and the dipole are unchecked. About a fifth of the library was added after this comparison: most of its magnets, ordered alloys and semimetals, every crystal of over 24 atoms, and those with Pr, Nd or a noble gas.", "properties": {"valence offset": {"bar": "missed, with a mean error in a change of 0.92 eV, against a bar of 0.35 and 1.76 for predicting no change", "least_change_taken_as_resolved": "0.95 eV"}, "conduction offset": {"bar": "missed, with a mean error in a change of 0.70 eV, against a bar of 0.35 and 1.42 for predicting no change", "least_change_taken_as_resolved": "0.95 eV"}}}, "known_limit": "Our DFT code often warns that a k-mesh, which is shifted off Γ, lacks the crystal's symmetry. For 107 bulk crystals with that warning, the HSE06 gaps were within 0.1 eV of VASP's. Its effect on the slabs is untested.", "warnings": ["Only those faces of Y₃Al₅O₁₂ that have small cells were tried, so it may have one of lower energy.", "Nothing tests how far the two crystals would react in time, or whether this interface could be grown. Other faces, endings or oxygen contents can give very different values."], "caution": "Some of these results are doubtful; see the notes after them.", "substrate": {"formula": "Y3Al5O12", "space_group": "Ia-3d", "lattice_lengths_A": [11.98, 11.98, 11.98], "face": "(110)", "cells_in_the_ending": 1, "outer_planes_before_relaxing": "O, YAl at 0.4 Å, O₃ at 1.0 Å, Y₂Al₂O₄ at 1.6 Å (the cut goes through a plane of O₄, and leaves it partly filled, with O)", "on_the_relaxed_bare_face": "each element's outermost atom lies at a depth of 0.0 Å for O, 0.6 Å for Y and 0.7 Å for Al", "hse06_gap_eV": 6.25, "r2scan_rvv10_gap_without_spin_orbit_coupling_eV": 5.06, "spin_orbit_coupling_included": true, "bare_ionisation_energy_eV": 7.45, "bare_electron_affinity_eV": 1.2}, "film": {"formula": "Ba2MgWO6", "space_group": "Fm-3m", "lattice_lengths_A": [8.076, 8.076, 8.076], "face": "(110)", "cells_in_the_ending": 1, "outer_planes_before_relaxing": "O₂, Ba₂MgWO₂ at 1.4 Å, O₄ at 2.8 Å (the cut goes through a plane of O₄, and leaves it partly filled, with O₂)", "on_the_relaxed_bare_face": "each element's outermost atom lies at a depth of 0.0 Å for O, 1.1 Å for W, 1.3 Å for Ba and 1.6 Å for Mg", "note": "The lattice lengths are the unstrained crystal's, and the bare levels the strained film's.", "hse06_gap_eV": 4.29, "r2scan_rvv10_gap_without_spin_orbit_coupling_eV": 3.31, "spin_orbit_coupling_included": true, "bare_ionisation_energy_eV": 7.11, "bare_electron_affinity_eV": 2.82}, "fit": "2 cells of Ba₂MgWO₆(110) on 1 of Y₃Al₅O₁₂(110), with [1-1-2] along [1-1-1], in 101.5 Å² and 340 atoms; the film is strained by +4.9% and +4.9% in the plane and −2.4% along its normal", "values": {"valence_offset_eV": -0.02, "conduction_offset_eV": -1.98, "work_of_separation_J_per_m2": 1.25, "shortest_distance_across_A": 1.79, "interface_dipole_eV": -0.36, "alignment": "between types I and II, as the two valence edges are nearly level"}, "standard_errors": {}, "definitions": {"valence_offset_eV": "The film's valence edge less the substrate's.", "conduction_offset_eV": "The film's conduction edge less the substrate's.", "work_of_separation_J_per_m2": "The energy to part the interface into two relaxed slabs, with the film still strained.", "shortest_distance_across_A": "The shortest distance between an atom of the substrate and one of the film.", "interface_dipole_eV": "How far joining raises the film's levels against the substrate's, from where a common vacuum level puts them."}, "search": ["the learned potential PET-MAD, with D3's dispersion, relaxed 32 placings, and has a work of separation of 1.56 J/m² for this one, against its own bare slabs", "Y₃Al₅O₁₂ ends, before relaxing and in one cell of its face, in O, YAl at 0.4 Å, O₃ at 1.0 Å, Y₂Al₂O₄ at 1.6 Å (the cut goes through a plane of O₄, and leaves it partly filled, with O)", "Ba₂MgWO₆ ends, before relaxing and in one cell of its face, in O₂, Ba₂MgWO₂ at 1.4 Å, O₄ at 2.8 Å (the cut goes through a plane of O₄, and leaves it partly filled, with O₂)"], "other_endings": [], "bonding": "shortest distance across 1.79 Å (O–Al, the film's atom first); contacts within 1.17 times their covalent radii and 0.7 Å of both atoms' shortest: O–Al 2.0 per nm² at 1.79–1.82 Å, Mg–O 1.0 per nm² at 2.07 Å, O–Y 4.9 per nm² at 2.23–2.77 Å, Ba–O 4.9 per nm² at 2.33–2.69 Å", "structure": {"cell_A": [[10.375, 0.0, 0.0], [-3.458, 9.782, 0.0], [0.0, 0.0, 56.0]], "symbols": "O Y Al O O O Y Y Al Al O O O O O O O O Al Al Al Al O O O O O O O O Y Y Al Al O O O O Y Y Al Al O O O O Y Y Al Al O O O O O O O O Al Al Al Al O O O O O O O O Y Y Al Al O O O O Y Y Al Al O O O O Y Y Al Al O O O O O O O O Al Al Al Al O O O O O O O O Y Y Al Al O O O O Y Y Al Al O O O O Y Y Al Al O O O O O O O O Al Al Al Al O O O O O O O O Y Y Al Al O O O O Y Y Al Al O O O O Y Y Al Al O O O O O O O O Al Al Al Al O O O O O O O O Y Y Al Al O O O Y Al O O O Ba Ba Mg W O O O O O O Ba Ba Mg W O O O O O O Ba Ba Mg W O O O O O O Ba Ba Mg W O O O O O O Ba Ba Mg W O O O O O O Ba Ba Mg W O O O O O O Ba Ba Mg W O O O O O O Ba Ba Mg W O O O O O O Ba Ba Mg W O O O O O O Ba Ba Mg W O O O O O O Ba Ba Mg W O O O O O O Ba Ba Mg W O O O O O O Ba Ba Mg W O O O O O O Ba Ba Mg W O O O O", "substrate_atoms": 200, "positions_from_the_learned_potential_A": [[2.89, 2.3, 7.35], [6.27, 4.74, 7.7], [4.39, 2.21, 8.11], [6.03, 1.92, 7.45], [2.37, 5.06, 8.12], [-0.4, 4.88, 8.06], [1.13, 3.18, 8.22], [0.95, 6.58, 8.54], [4.17, 7.96, 8.75], [7.53, 1.71, 8.44], [9.15, 1.07, 8.34], [2.61, 8.51, 8.45], [7.46, 6.0, 8.79], [4.8, 3.78, 8.88], [4.73, 6.34, 8.68], [7.62, 3.45, 8.88], [0.26, 8.62, 9.42], [1.24, 1.22, 9.43], [10.16, 0.24, 9.63], [-1.57, 4.86, 9.48], [3.47, 4.93, 9.55], [1.76, 9.61, 9.67], [6.73, 1.01, 9.9], [5.3, 8.72, 9.8], [2.34, 3.56, 10.24], [-0.52, 6.25, 10.3], [-0.54, 3.62, 10.43], [2.37, 6.26, 10.41], [-2.57, 8.49, 10.5], [4.19, 1.4, 9.9], [6.21, 6.73, 10.54], [6.19, 3.14, 10.7], [2.49, 1.82, 10.46], [-0.86, 7.96, 10.57], [4.67, 4.9, 11.11], [7.5, 4.93, 11.14], [2.14, 9.02, 11.36], [9.82, 0.8, 11.35], [0.88, 4.87, 11.65], [7.76, 0.02, 11.78], [2.6, 7.35, 11.76], [9.49, 2.49, 11.71], [4.29, 7.56, 12.16], [7.8, 2.3, 12.18], [-0.49, 8.42, 12.28], [2.28, 1.38, 12.19], [4.28, 0.58, 12.79], [-2.61, 9.16, 12.71], [7.79, 5.51, 12.76], [4.31, 4.3, 12.73], [5.27, 2.79, 12.76], [6.8, 6.98, 12.79], [0.14, 3.12, 12.99], [1.59, 6.66, 12.99], [-0.89, 5.78, 13.13], [2.62, 4.0, 13.13], [5.65, 9.19, 13.65], [6.45, 0.59, 13.65], [6.92, 2.45, 13.82], [1.73, 2.45, 13.82], [5.19, 7.34, 13.82], [-0.0, 7.34, 13.82], [4.72, 5.48, 13.99], [7.38, 4.3, 13.99], [0.89, 8.89, 14.51], [0.84, 0.89, 14.51], [3.32, 1.77, 14.65], [-1.59, 8.01, 14.65], [8.51, 2.06, 14.82], [3.6, 7.72, 14.82], [-0.86, 4.28, 14.88], [2.59, 5.5, 14.88], [2.59, 9.17, 14.88], [9.51, 0.61, 14.88], [0.47, 6.26, 15.34], [1.26, 3.52, 15.34], [6.08, 7.16, 15.51], [6.02, 2.62, 15.51], [2.59, -0.0, 15.94], [6.05, 4.89, 15.94], [7.78, 7.34, 15.94], [4.32, 2.45, 15.94], [8.18, 5.67, 16.37], [3.92, 4.11, 16.37], [9.21, 0.08, 16.54], [2.9, 9.7, 16.54], [4.32, 7.95, 17.0], [7.78, 1.83, 17.0], [0.86, 3.06, 17.0], [0.86, 6.72, 17.0], [2.57, 6.26, 17.06], [-0.84, 3.52, 17.06], [4.02, 1.28, 17.22], [-2.29, 8.51, 17.22], [1.17, 1.36, 17.37], [0.56, 8.42, 17.37], [7.05, 3.83, 17.89], [5.05, 5.95, 17.89], [3.46, 4.89, 18.06], [5.19, -0.0, 18.06], [0.0, 0.0, 18.06], [-1.73, 4.89, 18.06], [-0.14, 5.95, 18.22], [1.87, 3.83, 18.22], [5.75, 8.42, 18.75], [6.35, 1.36, 18.75], [2.9, 8.51, 18.89], [9.21, 1.28, 18.89], [4.35, 3.52, 19.06], [7.75, 6.26, 19.06], [2.59, 1.83, 19.12], [-0.86, 7.95, 19.12], [6.05, 6.72, 19.12], [6.05, 3.06, 19.12], [-2.29, 9.7, 19.58], [4.02, 0.08, 19.58], [-1.26, 4.11, 19.74], [2.99, 5.67, 19.74], [4.32, 9.78, 20.17], [0.86, 4.89, 20.17], [-0.86, 2.45, 20.17], [2.59, 7.34, 20.17], [0.84, 2.62, 20.6], [0.89, 7.16, 20.6], [6.45, 3.52, 20.77], [5.65, 6.26, 20.77], [7.78, 5.5, 21.23], [4.32, 4.28, 21.23], [4.32, 0.61, 21.23], [-2.59, 9.17, 21.23], [-1.59, 7.72, 21.29], [3.32, 2.06, 21.29], [3.6, 8.01, 21.46], [8.51, 1.77, 21.46], [6.02, 0.89, 21.6], [6.08, 8.89, 21.6], [2.2, 4.3, 22.12], [-0.47, 5.48, 22.12], [-0.0, 7.34, 22.29], [5.19, 7.34, 22.29], [1.73, 2.45, 22.29], [6.92, 2.45, 22.29], [1.26, 0.59, 22.46], [0.47, 9.19, 22.46], [7.83, 4.01, 23.01], [4.31, 5.78, 22.96], [6.77, 6.63, 23.16], [5.32, 3.16, 23.09], [1.62, 6.97, 23.33], [0.14, 2.83, 23.3], [2.59, 9.14, 23.36], [9.51, 0.65, 23.36], [-0.82, 4.31, 23.41], [2.6, 5.5, 23.35], [7.36, 1.42, 23.81], [4.68, 8.38, 23.83], [2.62, 2.25, 23.94], [-0.93, 7.55, 23.9], [6.09, 4.86, 24.44], [2.54, 0.01, 24.34], [4.29, 2.48, 24.35], [-2.59, 7.36, 24.36], [4.67, 0.79, 24.73], [-3.0, 8.99, 24.87], [2.38, 4.88, 24.95], [-0.52, 4.86, 25.05], [0.93, 3.08, 25.59], [1.03, 6.61, 25.63], [4.34, 7.85, 25.49], [7.79, 1.91, 25.45], [9.46, 1.38, 25.46], [2.63, 8.44, 25.65], [7.76, 6.45, 25.91], [4.75, 3.55, 25.65], [4.79, 6.18, 25.86], [7.49, 3.62, 25.95], [0.02, 8.68, 26.26], [1.6, 0.96, 26.36], [10.35, 0.04, 26.6], [-1.59, 4.94, 26.74], [3.5, 4.79, 26.62], [5.04, 0.07, 26.32], [6.68, 1.03, 26.55], [5.34, 8.65, 26.69], [2.58, 3.26, 27.04], [-0.49, 6.35, 27.38], [-0.48, 3.67, 27.32], [2.35, 6.04, 27.21], [-2.64, 8.47, 27.77], [4.38, 1.09, 27.71], [5.99, 6.6, 27.84], [6.01, 3.04, 27.55], [2.65, 1.64, 27.63], [-1.39, 7.74, 26.89], [4.78, 4.71, 28.07], [7.63, 5.13, 28.4], [9.62, 0.96, 27.98], [4.28, 9.71, 28.28], [9.36, 2.59, 28.53], [7.59, 2.25, 28.92], [2.04, 3.94, 48.65], [3.84, 6.52, 48.65], [4.46, 4.15, 47.38], [1.46, 6.28, 47.39], [8.24, 5.15, 47.04], [4.7, 7.65, 47.56], [3.02, 8.86, 47.35], [6.29, 6.51, 47.37], [3.84, 6.5, 46.02], [2.06, 3.94, 46.02], [7.19, 3.86, 46.05], [5.61, 1.7, 46.05], [3.08, 8.81, 44.64], [6.33, 6.5, 44.66], [2.97, 5.21, 44.62], [6.41, 2.77, 44.61], [4.85, 3.93, 44.61], [1.05, 6.51, 44.62], [5.57, 1.66, 43.28], [7.26, 3.88, 43.28], [2.07, 3.88, 43.19], [3.84, 6.56, 43.2], [4.69, 4.0, 41.84], [1.23, 6.43, 41.84], [8.15, 5.21, 41.84], [4.69, 7.66, 41.84], [3.14, 8.85, 41.84], [6.23, 6.48, 41.84], [3.84, 6.55, 40.49], [2.07, 3.88, 40.49], [7.26, 3.88, 40.41], [5.57, 1.67, 40.41], [2.96, 8.89, 39.05], [6.42, 6.43, 39.05], [2.96, 5.21, 39.05], [6.41, 2.77, 39.05], [4.86, 3.96, 39.05], [1.05, 6.48, 39.05], [5.57, 1.66, 37.7], [7.26, 3.88, 37.7], [2.07, 3.88, 37.62], [3.84, 6.56, 37.62], [4.69, 4.0, 36.26], [1.23, 6.43, 36.26], [8.15, 5.21, 36.26], [4.69, 7.66, 36.26], [3.14, 8.85, 36.26], [6.23, 6.48, 36.26], [3.84, 6.55, 34.91], [2.07, 3.88, 34.91], [7.17, 4.03, 34.81], [5.56, 1.71, 34.81], [2.88, 8.77, 33.54], [6.45, 6.43, 33.49], [2.82, 5.18, 33.39], [6.39, 2.86, 33.52], [4.81, 3.97, 33.44], [1.05, 6.45, 33.44], [5.76, 1.68, 32.14], [7.21, 3.98, 32.02], [1.9, 3.7, 32.19], [3.69, 6.47, 31.81], [4.61, 4.09, 30.71], [1.36, 6.24, 29.33], [7.78, 5.29, 30.48], [4.61, 7.76, 30.75], [3.07, 9.08, 30.67], [6.14, 6.53, 30.54], [4.07, 7.39, 29.0], [2.26, 3.96, 29.71], [5.49, 8.83, 48.65], [0.38, 1.63, 48.65], [-2.45, 9.05, 47.38], [8.38, 1.39, 47.39], [4.79, 0.26, 47.04], [1.25, 2.76, 47.56], [-0.44, 3.97, 47.35], [2.83, 1.62, 47.37], [0.38, 1.61, 46.02], [5.52, 8.83, 46.02], [0.27, 8.75, 46.05], [-1.31, 6.59, 46.05], [-0.38, 3.91, 44.64], [2.87, 1.61, 44.66], [9.88, 0.32, 44.62], [-0.5, 7.66, 44.61], [-2.07, 8.82, 44.61], [7.97, 1.62, 44.62], [-1.35, 6.55, 43.28], [0.34, 8.77, 43.28], [5.53, 8.77, 43.19], [0.38, 1.67, 43.2], [-2.23, 8.89, 41.84], [8.15, 1.54, 41.84], [4.69, 0.32, 41.84], [1.23, 2.77, 41.84], [-0.32, 3.96, 41.84], [2.77, 1.59, 41.84], [0.38, 1.66, 40.49], [5.53, 8.77, 40.49], [0.34, 8.77, 40.41], [-1.35, 6.56, 40.41], [-0.5, 4.0, 39.05], [2.96, 1.54, 39.05], [9.88, 0.32, 39.05], [-0.5, 7.66, 39.05], [-2.05, 8.85, 39.05], [7.96, 1.59, 39.05], [-1.35, 6.55, 37.7], [0.34, 8.77, 37.7], [5.53, 8.77, 37.62], [0.38, 1.67, 37.62], [-2.23, 8.89, 36.26], [8.15, 1.54, 36.26], [4.69, 0.32, 36.26], [1.23, 2.77, 36.26], [-0.32, 3.96, 36.26], [2.77, 1.59, 36.26], [0.38, 1.66, 34.91], [5.53, 8.77, 34.91], [0.3, 8.73, 34.71], [-1.34, 6.44, 34.67], [-0.48, 4.02, 33.43], [2.91, 1.49, 33.56], [10.06, 0.15, 33.51], [-0.5, 7.57, 33.31], [-2.1, 8.7, 33.43], [8.02, 1.82, 33.65], [-1.35, 6.51, 31.88], [0.31, 8.75, 32.02], [5.33, 8.67, 32.29], [0.61, 1.32, 31.89], [-2.24, 8.9, 30.4], [8.33, 1.44, 31.21], [4.79, 0.38, 31.02], [1.57, 2.58, 30.64], [-0.27, 3.1, 30.11], [3.28, 1.72, 31.01], [1.71, 1.41, 29.13], [5.68, 9.09, 29.88]], "relaxed_positions_A": [[2.89, 2.3, 7.35], [6.27, 4.74, 7.7], [4.39, 2.21, 8.11], [6.03, 1.92, 7.45], [2.37, 5.06, 8.12], [-0.4, 4.88, 8.06], [1.13, 3.18, 8.22], [0.95, 6.58, 8.54], [4.17, 7.96, 8.75], [7.53, 1.71, 8.44], [9.15, 1.07, 8.34], [2.61, 8.51, 8.45], [7.46, 6.0, 8.79], [4.8, 3.78, 8.88], [4.73, 6.34, 8.68], [7.62, 3.45, 8.88], [0.26, 8.62, 9.42], [1.24, 1.22, 9.43], [10.16, 0.24, 9.63], [-1.57, 4.86, 9.48], [3.47, 4.93, 9.55], [1.76, 9.61, 9.67], [6.73, 1.01, 9.9], [5.3, 8.72, 9.8], [2.34, 3.56, 10.24], [-0.52, 6.25, 10.3], [-0.54, 3.62, 10.43], [2.37, 6.26, 10.41], [-2.57, 8.49, 10.5], [4.19, 1.4, 9.9], [6.21, 6.73, 10.54], [6.19, 3.14, 10.7], [2.49, 1.82, 10.46], [-0.86, 7.96, 10.57], [4.67, 4.9, 11.11], [7.5, 4.93, 11.14], [2.14, 9.02, 11.36], [9.82, 0.8, 11.35], [0.88, 4.87, 11.65], [7.76, 0.02, 11.78], [2.6, 7.35, 11.76], [9.49, 2.49, 11.71], [4.29, 7.56, 12.16], [7.8, 2.3, 12.18], [-0.49, 8.42, 12.28], [2.28, 1.38, 12.19], [4.28, 0.58, 12.79], [-2.61, 9.16, 12.71], [7.79, 5.51, 12.76], [4.31, 4.3, 12.73], [5.27, 2.79, 12.76], [6.8, 6.98, 12.79], [0.14, 3.12, 12.99], [1.59, 6.66, 12.99], [-0.89, 5.78, 13.13], [2.62, 4.0, 13.13], [5.65, 9.19, 13.65], [6.45, 0.59, 13.65], [6.92, 2.45, 13.82], [1.73, 2.45, 13.82], [5.19, 7.34, 13.82], [0.0, 7.34, 13.82], [4.72, 5.48, 13.99], [7.38, 4.3, 13.99], [0.89, 8.89, 14.51], [0.84, 0.89, 14.51], [3.32, 1.77, 14.65], [-1.59, 8.01, 14.65], [8.51, 2.06, 14.82], [3.6, 7.72, 14.82], [-0.86, 4.28, 14.88], [2.59, 5.5, 14.88], [2.59, 9.17, 14.88], [9.51, 0.61, 14.88], [0.47, 6.26, 15.34], [1.26, 3.52, 15.34], [6.08, 7.16, 15.51], [6.02, 2.62, 15.51], [2.59, 0.0, 15.94], [6.05, 4.89, 15.94], [7.78, 7.34, 15.94], [4.32, 2.45, 15.94], [8.18, 5.67, 16.37], [3.92, 4.11, 16.37], [9.21, 0.08, 16.54], [2.9, 9.7, 16.54], [4.32, 7.95, 17.0], [7.78, 1.83, 17.0], [0.86, 3.06, 17.0], [0.86, 6.72, 17.0], [2.57, 6.26, 17.06], [-0.84, 3.52, 17.06], [4.02, 1.28, 17.22], [-2.29, 8.51, 17.22], [1.17, 1.36, 17.37], [0.56, 8.42, 17.37], [7.05, 3.83, 17.89], [5.05, 5.95, 17.89], [3.46, 4.89, 18.06], [5.19, 0.0, 18.06], [0.0, 0.0, 18.06], [-1.73, 4.89, 18.06], [-0.14, 5.95, 18.22], [1.87, 3.83, 18.22], [5.75, 8.42, 18.75], [6.35, 1.36, 18.75], [2.9, 8.51, 18.89], [9.21, 1.28, 18.89], [4.35, 3.52, 19.06], [7.75, 6.26, 19.06], [2.59, 1.83, 19.12], [-0.86, 7.95, 19.12], [6.05, 6.72, 19.12], [6.05, 3.06, 19.12], [-2.29, 9.7, 19.58], [4.02, 0.08, 19.58], [-1.26, 4.11, 19.74], [2.99, 5.67, 19.74], [4.32, 9.78, 20.17], [0.86, 4.89, 20.17], [-0.86, 2.45, 20.17], [2.59, 7.34, 20.17], [0.84, 2.62, 20.6], [0.89, 7.16, 20.6], [6.45, 3.52, 20.77], [5.65, 6.26, 20.77], [7.78, 5.5, 21.23], [4.32, 4.28, 21.23], [4.32, 0.61, 21.23], [-2.59, 9.17, 21.23], [-1.59, 7.72, 21.29], [3.32, 2.06, 21.29], [3.6, 8.01, 21.46], [8.51, 1.77, 21.46], [6.02, 0.89, 21.6], [6.08, 8.89, 21.6], [2.2, 4.3, 22.12], [-0.47, 5.48, 22.12], [0.0, 7.34, 22.29], [5.19, 7.34, 22.29], [1.73, 2.45, 22.29], [6.92, 2.45, 22.29], [1.26, 0.59, 22.46], [0.47, 9.19, 22.46], [7.83, 4.01, 23.02], [4.31, 5.79, 22.98], [6.77, 6.63, 23.16], [5.32, 3.16, 23.1], [1.62, 6.97, 23.34], [0.14, 2.84, 23.31], [2.6, 9.14, 23.35], [9.51, 0.66, 23.35], [-0.83, 4.31, 23.41], [2.6, 5.5, 23.35], [7.36, 1.42, 23.81], [4.69, 8.38, 23.84], [2.61, 2.26, 23.95], [-0.93, 7.54, 23.91], [6.08, 4.86, 24.43], [2.55, 0.01, 24.33], [4.29, 2.48, 24.36], [-2.59, 7.36, 24.37], [4.67, 0.8, 24.74], [-2.99, 8.98, 24.89], [2.38, 4.88, 24.96], [-0.53, 4.87, 25.06], [0.93, 3.08, 25.59], [1.03, 6.61, 25.63], [4.34, 7.86, 25.5], [7.79, 1.91, 25.45], [9.46, 1.38, 25.47], [2.64, 8.44, 25.67], [7.76, 6.45, 25.92], [4.75, 3.55, 25.66], [4.79, 6.19, 25.87], [7.5, 3.62, 25.96], [0.02, 8.69, 26.27], [1.6, 0.96, 26.36], [10.35, 0.05, 26.6], [-1.59, 4.95, 26.75], [3.51, 4.78, 26.62], [5.04, 0.07, 26.31], [6.68, 1.04, 26.56], [5.35, 8.65, 26.7], [2.6, 3.26, 27.06], [-0.5, 6.36, 27.38], [-0.48, 3.67, 27.34], [2.35, 6.04, 27.22], [-2.65, 8.48, 27.78], [4.37, 1.06, 27.73], [6.0, 6.6, 27.83], [6.0, 3.03, 27.55], [2.65, 1.63, 27.64], [-1.39, 7.75, 26.88], [4.78, 4.72, 28.08], [7.63, 5.12, 28.41], [9.62, 0.97, 27.99], [4.28, 9.72, 28.27], [9.35, 2.6, 28.54], [7.58, 2.25, 28.93], [2.04, 3.94, 48.64], [3.84, 6.52, 48.64], [4.47, 4.16, 47.38], [1.46, 6.28, 47.38], [8.25, 5.15, 47.03], [4.7, 7.65, 47.55], [3.02, 8.86, 47.34], [6.29, 6.51, 47.36], [3.84, 6.5, 46.01], [2.06, 3.94, 46.01], [7.19, 3.86, 46.04], [5.61, 1.7, 46.04], [3.08, 8.81, 44.63], [6.33, 6.5, 44.65], [2.97, 5.21, 44.61], [6.41, 2.77, 44.6], [4.85, 3.93, 44.6], [1.05, 6.51, 44.61], [5.57, 1.66, 43.27], [7.26, 3.88, 43.27], [2.07, 3.88, 43.18], [3.84, 6.56, 43.19], [4.69, 4.0, 41.83], [1.23, 6.43, 41.83], [8.15, 5.21, 41.83], [4.69, 7.66, 41.83], [3.14, 8.85, 41.83], [6.23, 6.48, 41.83], [3.84, 6.55, 40.48], [2.07, 3.88, 40.48], [7.26, 3.88, 40.4], [5.57, 1.67, 40.4], [2.96, 8.89, 39.04], [6.42, 6.43, 39.04], [2.96, 5.21, 39.04], [6.42, 2.77, 39.04], [4.87, 3.96, 39.04], [1.05, 6.48, 39.04], [5.57, 1.66, 37.69], [7.26, 3.88, 37.69], [2.07, 3.88, 37.61], [3.84, 6.56, 37.61], [4.69, 4.0, 36.25], [1.23, 6.43, 36.26], [8.15, 5.21, 36.25], [4.69, 7.66, 36.25], [3.14, 8.85, 36.25], [6.23, 6.48, 36.25], [3.84, 6.55, 34.9], [2.07, 3.88, 34.9], [7.17, 4.04, 34.81], [5.56, 1.71, 34.81], [2.88, 8.77, 33.52], [6.45, 6.43, 33.48], [2.82, 5.18, 33.37], [6.38, 2.86, 33.51], [4.81, 3.97, 33.44], [1.05, 6.45, 33.44], [5.76, 1.68, 32.14], [7.21, 3.97, 32.03], [1.9, 3.69, 32.19], [3.69, 6.47, 31.81], [4.61, 4.09, 30.7], [1.35, 6.23, 29.32], [7.78, 5.28, 30.47], [4.62, 7.75, 30.74], [3.07, 9.07, 30.67], [6.13, 6.52, 30.55], [4.07, 7.38, 29.0], [2.26, 3.96, 29.71], [5.49, 8.83, 48.64], [0.38, 1.63, 48.64], [-2.45, 9.05, 47.38], [8.38, 1.39, 47.38], [4.79, 0.26, 47.03], [1.25, 2.76, 47.55], [-0.44, 3.97, 47.34], [2.83, 1.62, 47.36], [0.38, 1.61, 46.01], [5.52, 8.84, 46.01], [0.27, 8.75, 46.04], [-1.31, 6.59, 46.04], [-0.38, 3.92, 44.63], [2.87, 1.61, 44.65], [9.88, 0.32, 44.61], [-0.5, 7.66, 44.6], [-2.07, 8.83, 44.6], [7.97, 1.62, 44.61], [-1.35, 6.55, 43.27], [0.34, 8.77, 43.27], [5.53, 8.77, 43.18], [0.38, 1.67, 43.19], [-2.23, 8.89, 41.83], [8.15, 1.54, 41.83], [4.69, 0.32, 41.83], [1.23, 2.77, 41.83], [-0.32, 3.96, 41.83], [2.78, 1.59, 41.83], [0.38, 1.66, 40.48], [5.53, 8.77, 40.48], [0.34, 8.77, 40.4], [-1.35, 6.56, 40.4], [-0.5, 4.0, 39.04], [2.96, 1.54, 39.04], [9.88, 0.32, 39.04], [-0.5, 7.66, 39.04], [-2.05, 8.85, 39.04], [7.96, 1.59, 39.04], [-1.35, 6.55, 37.69], [0.34, 8.77, 37.69], [5.53, 8.77, 37.61], [0.38, 1.67, 37.61], [-2.23, 8.89, 36.25], [8.15, 1.54, 36.26], [4.69, 0.32, 36.25], [1.23, 2.77, 36.25], [-0.32, 3.96, 36.25], [2.78, 1.59, 36.25], [0.38, 1.66, 34.9], [5.53, 8.77, 34.9], [0.31, 8.73, 34.72], [-1.34, 6.44, 34.68], [-0.48, 4.02, 33.41], [2.92, 1.48, 33.54], [10.07, 0.14, 33.49], [-0.5, 7.57, 33.32], [-2.1, 8.7, 33.44], [8.02, 1.83, 33.66], [-1.34, 6.52, 31.89], [0.31, 8.76, 32.02], [5.32, 8.66, 32.29], [0.61, 1.31, 31.89], [-2.24, 8.89, 30.38], [8.33, 1.43, 31.21], [4.79, 0.37, 31.01], [1.57, 2.58, 30.63], [-0.28, 3.09, 30.12], [3.29, 1.72, 31.0], [1.7, 1.41, 29.13], [5.68, 9.09, 29.89]], "largest_force_eV_per_A": 0.053}, "notes_on_the_results": {"warnings": ["Y₃Al₅O₁₂'s bare levels, and so the dipole, are those of its partly filled plane, and may be far from a real surface's. So may the line-up, where the crystals hardly bond.", "In the slab of Ba₂MgWO₆, the elements' potentials have shifted from the bulk's by amounts that differ by 0.63 eV, and their mean places its edges.", "Ba₂MgWO₆'s bare levels, and so the dipole, are those of its partly filled plane, and may be far from a real surface's. So may the line-up, where the crystals hardly bond.", "The joined cell has rearranged, moving an atom of Ba in Ba₂MgWO₆ by 1.4 Å, and another search could end elsewhere.", "Alone, the slab of Y₃Al₅O₁₂ has rearranged, moving an atom of O by 2.8 Å. Its bare levels are that slab's, and the work is measured against it.", "The method joins the film to the table's slab again only where under 0.5 J/m² of work is left, so this joined cell is the search's own, and may not be the lowest. A lower one would have a higher work, and could have another line-up and dipole.", "The comparison with measurements had each search's own bare slabs and joined cell, so it doesn't test a work that is found this way."]}, "run_times": ["structure search with the learned potential PET-MAD and D3 (340 atoms): 1,125 s on 16 vCPUs (Intel Xeon).", "r²SCAN+rVV10 potentials and edges of a bulk crystal in our DFT code, 2 runs (10 to 80 atoms): 13 to 14 s each on 16 vCPUs (AMD EPYC).", "HSE06 band edges of a bulk crystal in our DFT code (80 atoms): 28 s on 60 vCPUs (AMD EPYC).", "HSE06 band edges of a bulk crystal in our DFT code (10 atoms): 14 s on 16 vCPUs (AMD EPYC).", "r²SCAN+rVV10 relaxation of a slab in our DFT code, 3 runs (140 to 340 atoms): 120 to 1,299 s each on 16 vCPUs (AMD EPYC, Intel Xeon).", "r²SCAN+rVV10 single point of a slab in our DFT code, 3 runs (140 to 340 atoms): 63 to 496 s each on 16 vCPUs (AMD EPYC, Intel Xeon).", "r²SCAN+rVV10 single point of the table's slab in our DFT code (200 atoms): 101 s on 16 vCPUs (AMD EPYC).", "HSE06 band edges of Y₃Al₅O₁₂, at listed points and over the zone, in our DFT code (80 atoms): 61 s on 16 vCPUs (AMD EPYC).", "HSE06 band edges of Ba₂MgWO₆, at listed points and over the zone, in our DFT code (10 atoms): 14 s on 16 vCPUs (Intel Xeon)."]}